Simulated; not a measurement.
{"series": "Ir clusters on Si₀.₅Ge₀.₅(100)-(2×1), with one H on each dimer atom", "what_changes": "the number of atoms", "about": "These values are gathered from the members' own records, and the series may have further members that aren't given here. A pair of members is compared in the methods that have both. The methods disagree on it if two put it in opposite orders, each by more than any stated margin, and it's otherwise too close to tell if one is within that margin. Signs are counted likewise. A percentage is null where the mean size is within the margin. Agreement between methods doesn't show that they're right.", "quantities": [{"quantity": "energy per atom over the bulk metal, in eV", "methods_and_checks": ["Slab DFT in our DFT code, on the lowest flat and heaped clusters that a search with learned potentials and DFT found. Each semilocal method relaxed those, and any hybrid's or VASP's values are single points. A positive binding is a gain. One that breaks or much stretches a bond of the slab counts as reacted, and is used only where no other was found, or where most clusters react. A cluster is heaped if an atom sits on top of others, or stands over 1.2 Å above one and clearly further from the slab, so an upright one counts. Any other is called flat, and can be tilted, puckered or even three-dimensional. Either may be a saddle. This method missed our own marks against measurements. In r²SCAN+rVV10, dimers' binding on metals had a median error of 47% (0.09 eV; always guessing the measured median gives 34%), too strong in 6 of 14, with the right sign in 10 of 11 changes over 0.1 eV. Lone atoms' binding, nearly all on metals, had a median error of 26% (0.53 eV; always guessing the measured median gives 15%), too strong in 21 of 26, with the right sign in 48 of 62 changes over 0.1 eV. Whether the flat cluster of six is the lower gave the observed wetting in 50 of 59 pairs, and wrongly said 'wets' in 9 and 'does not wet' in 0, while guessing that metals alone are wetted gets 50. No nitride, silica or passivated face was among these. The search can miss a form's lowest cluster, and the slab, its mesh or a sheet's cell can be too small. A search of twice the effort from another seed, on 25 random pairs whose surface mostly stays intact, ended over 0.1 eV lower for 8 of 129 structures and as much higher for 1 (by at most 1.2 eV, or 11% of that one's binding against free atoms). It found 6 forms that the first hadn't, and missed 3. With a denser mesh (and a metal one layer thicker) or a wider sheet, the binding per atom of 12 clusters of four against free atoms moved by at most 0.09 eV (2%). Heaped less flat moved by at most 0.11 eV (10% of its mean size), but for one case whose new search missed the lowest heap, by 2.0 eV."], "members": [{"member": "2 atoms", "note": "The surface reacts, and a lower structure may well have been missed.", "r²SCAN+rVV10": 1.28, "PBEsol": 0.89, "rev-vdW-DF2": 1.02}, {"member": "3 atoms", "note": "The surface reacts, and a lower structure may well have been missed.", "r²SCAN+rVV10": 0.96, "PBEsol": 0.73, "rev-vdW-DF2": 0.83}], "agreement": {"margin": 0.04, "all methods": {"on_each_member's_sign": {"agree": 2, "disagree": 0}, "on_each_pair's_order": {"agree": 1, "disagree": 0}}, "PBEsol against r²SCAN+rVV10": {"on_each_member's_sign": {"agree": 2, "disagree": 0}, "on_each_pair's_order": {"agree": 1, "disagree": 0}, "mean_difference": -0.31, "mean_absolute_difference_as_percent_of_the_mean_size": 27.7, "mean_absolute_difference_in_changes_between_members_as_percent_of_their_mean_size": 50.0}, "rev-vdW-DF2 against r²SCAN+rVV10": {"on_each_member's_sign": {"agree": 2, "disagree": 0}, "on_each_pair's_order": {"agree": 1, "disagree": 0}, "mean_difference": -0.195, "mean_absolute_difference_as_percent_of_the_mean_size": 17.4, "mean_absolute_difference_in_changes_between_members_as_percent_of_their_mean_size": 40.6}}}]}